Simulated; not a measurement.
{"formula": "Ba5MnN5", "space_group": "C2/m", "property": "Bader charges", "method": {"name": "r²SCAN, with Bader's analysis of the density", "program": "our DFT code", "known_error": "In our tests on over 100 crystals, our DFT code's and VASP's mean charges of an element differed by 0.01 e in the median, and by about 0.3 e at most, in perchlorates, where our DFT code's match a calculation with all the electrons."}, "notes": ["Sites are numbered by element in the order of the structure's list, and are given only where an element's atoms differ by 0.05 e or more.", "A Bader charge is not an oxidation state: in a salt it's usually smaller, and in an alloy it also counts how the atoms share the space.", "Our own script averages the atoms' charges, and gives any maximum of the density on a bond between two like atoms of a non-metal or metalloid to those atoms.", "The remaining notes are on the crystal's structure and ground state.", "r²SCAN can choose the wrong magnetic order, or give one to a crystal that really has none."], "caution": "The crystal's structure or ground state is in some doubt; see the notes after the results.", "structure": {"cell": {"a": 10.51, "b": 11.713, "c": 9.437, "beta": 111.1}, "sites": [["Ba", "4i", 0.0757, 0, 0.2026], ["Ba", "4i", 0.3345, 0, 0.0086], ["Ba", "4i", 0.3875, 0, 0.6145], ["Ba", "8j", 0.1724, 0.2645, 0.7584], ["Mn", "4g", 0, 0.2428, 0], ["N", "4i", 0.3508, 0, 0.3113], ["N", "8j", 0.0602, 0.3264, 0.1606], ["N", "8j", 0.1293, 0.153, 0.9935]], "relaxed_in": "r²SCAN", "starting_structure": "a guess, made by putting other elements into another crystal's structure, and relaxing or resizing it with learned potentials"}, "values": {"mean_charges_e": {"Ba": 1.24, "Mn": 1.54, "N": -1.51}, "charges_of_unlike_sites_e": {"Ba1": 1.22, "Ba2": 1.35, "Ba3": 1.21, "Ba4": 1.21, "N1": -1.79, "N2": -1.45, "N3": -1.43}, "mean_basin_volumes_Å3": {"Ba": 32.9, "Mn": 7.9, "N": 18.1}, "electrons_outside_the_atoms_per_formula_unit": 0.19}, "ground_state": {"method": "r²SCAN", "program": "our DFT code", "energy_above_hull_meV_per_atom": 0, "magnetic_order": "antiferromagnetic"}, "notes_on_the_results": {"notes": ["The density has maxima away from the nuclei, whose 0.19 electrons per formula unit belong to no atom.", "The basins leave out 3% of the cell, where the density is under 0.001 electrons per bohr³ or belongs to no atom.", "The remaining notes are on the crystal's structure and ground state.", "Calculated moments can open a gap as narrow as this crystal's in one that is really a metal, as r²SCAN's do in TaSe₂, though a real gap may also be wider."]}, "run_times": {"this_property": ["Our DFT code, r²SCAN single point with Bader charges (44 atoms, 120 k-points, spin-polarised): 12 min on 16 vCPUs (AMD EPYC)."]}}